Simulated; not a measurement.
{"material": "P6₃/m LaBr₃(10-10) on Pnnm RuP₂(010)", "family": "junctions of semiconductors and insulators", "design": {"substrate": "RuP2", "film": "LaBr3", "fit": 1}, "method": "One abrupt interface between two stoichiometric slabs in vacuum, at 0 K, with the film strained to the substrate. Indices are on the axes of each space group's standard setting. Each crystal was relaxed beforehand in r²SCAN+rVV10 in VASP. The learned potential PET-MAD ranked its faces and endings, and with D3 chose the arrangement, and but for magnetic metals and some other magnets set the film's thinning and inner displacements and each slab's far face, which DFT holds as they are. r²SCAN+rVV10 in our DFT code (PAW, 480 eV, dipole correction) relaxed up to 6 Å on each side of the interface, and the same atoms of each slab alone, for up to three pairs of endings. The values are those of the pair with the highest work of separation less the cost of its two cuts, which is the potential's less what the bare slabs gain in DFT. Band edges are those of the unstrained bulk crystals in HSE06, plus any spin–orbit shift from r²SCAN in VASP, lined up by the atoms' potentials in each slab's middle, and followed to the interface along any field there.", "check_against_measurements": {"summary": "The valence offsets were compared with published measurements on 103 pairs, whatever face was measured, and the conduction offsets on 40, many of them derived from measured gaps. They were 0.91 and 0.93 eV off (root mean square). Half of the valence offsets were within 0.38 eV, but 19 missed by over 1 eV, and the worst by 3.9 eV. Sorted afterwards, those with a face that is said to be made neutral by a partly filled plane, or with a warning of a field, did no better than predicting no change, and those with a gap of over 6 eV were about 1.2 eV off. The work and the dipole are unchecked. About a fifth of the library was added after this comparison: most of its magnets, ordered alloys and semimetals, every crystal of over 24 atoms, and those with Pr, Nd or a noble gas.", "properties": {"valence offset": {"bar": "missed, with a mean error in a change of 0.92 eV, against a bar of 0.35 and 1.76 for predicting no change", "least_change_taken_as_resolved": "0.95 eV"}, "conduction offset": {"bar": "missed, with a mean error in a change of 0.70 eV, against a bar of 0.35 and 1.42 for predicting no change", "least_change_taken_as_resolved": "0.95 eV"}}}, "warnings": ["Nothing tests how far the two crystals would react in time, or whether this interface could be grown. Other faces, endings or oxygen contents can give very different values."], "substrate": {"formula": "RuP2", "space_group": "Pnnm", "lattice_lengths_A": [5.105, 5.891, 2.889], "face": "(010)", "cells_in_the_ending": 1, "outer_planes_before_relaxing": "P, Ru at 0.7 Å, P at 1.5 Å, P at 2.9 Å", "on_the_relaxed_bare_face": "each element's outermost atom lies at a depth of 0.0 Å for P and 0.9 Å for Ru", "hse06_gap_eV": 1.05, "r2scan_rvv10_gap_without_spin_orbit_coupling_eV": 0.61, "spin_orbit_coupling_included": true, "bare_ionisation_energy_eV": 6.23, "bare_electron_affinity_eV": 5.19}, "film": {"formula": "LaBr3", "space_group": "P6_3/m", "lattice_lengths_A": [7.973, 7.973, 4.515], "face": "(10-10)", "cells_in_the_ending": 1, "outer_planes_before_relaxing": "Br, LaBr at 1.6 Å, Br at 2.1 Å", "on_the_relaxed_bare_face": "each element's outermost atom lies at a depth of 0.0 Å for Br and 1.8 Å for La", "note": "The lattice lengths are the unstrained crystal's, and the bare levels the strained film's.", "hse06_gap_eV": 4.4, "r2scan_rvv10_gap_without_spin_orbit_coupling_eV": 3.61, "spin_orbit_coupling_included": true, "bare_ionisation_energy_eV": 7.66, "bare_electron_affinity_eV": 3.26}, "fit": "3 cells of LaBr₃(10-10) on 7 of RuP₂(010), with [1-210] along [10-2], in 103.2 Å² and 240 atoms; the film is strained by −0.8% and −3.7% in the plane and +2.3% along its normal", "values": {"valence_offset_eV": -1.35, "conduction_offset_eV": 2.01, "work_of_separation_J_per_m2": 0.28, "shortest_distance_across_A": 2.79, "interface_dipole_eV": 0.08, "alignment": "straddling (type I), with the lower conduction edge in RuP₂ and the higher valence edge in RuP₂"}, "standard_errors": {}, "definitions": {"valence_offset_eV": "The film's valence edge less the substrate's.", "conduction_offset_eV": "The film's conduction edge less the substrate's.", "work_of_separation_J_per_m2": "The energy to part the interface into two relaxed slabs, with the film still strained.", "shortest_distance_across_A": "The shortest distance between an atom of the substrate and one of the film.", "interface_dipole_eV": "How far joining raises the film's levels against the substrate's, from where a common vacuum level puts them."}, "search": ["the learned potential PET-MAD, with D3's dispersion, relaxed 32 placings, and has a work of separation of 0.44 J/m² for this one", "RuP₂ ends, before relaxing and in one cell of its face, in P, Ru at 0.7 Å, P at 1.5 Å, P at 2.9 Å", "LaBr₃ ends, before relaxing and in one cell of its face, in Br, LaBr at 1.6 Å, Br at 2.1 Å"], "other_endings": [], "bonding": "shortest distance across 2.79 Å (Br–Ru, the film's atom first); contacts within 1.17 times their covalent radii and 0.7 Å of both atoms' shortest: Br–Ru 1.9 per nm² at 2.79–2.84 Å, La–P 1.9 per nm² at 3.16–3.58 Å", "structure": {"cell_A": [[-5.778, 5.105, 0.0], [-8.667, -10.209, 0.0], [0.0, 0.0, 57.6]], "symbols": "P Ru P P Ru P P Ru P P Ru P P Ru P P Ru P P Ru P P Ru P P Ru P P Ru P P Ru P P Ru P P Ru P P Ru P P Ru P P Ru P P Ru P P Ru P P Ru P P Ru P P Ru P P Ru P P Ru P P Ru P P Ru P P Ru P P Ru P P Ru P P Ru P P Ru P P Ru P P Ru P P Ru P P Ru P P Ru P P Ru P P Ru P P Ru P P Ru P P Ru P P Ru P P Ru P P Ru P P Ru P P Ru P P Ru P P Ru P P Ru P P Ru P P Ru P P Ru P P Ru P P Ru P P Ru P P Ru P P Ru P Br Br La Br Br La Br Br Br Br La Br Br La Br Br Br Br La Br Br La Br Br Br Br La Br Br La Br Br Br Br La Br Br La Br Br Br Br La Br Br La Br Br Br Br La Br Br La Br Br Br Br La Br Br La Br Br Br Br La Br Br La Br Br", "substrate_atoms": 168, "positions_from_the_learned_potential_A": [[-5.78, -5.91, 6.84], [-10.11, -2.52, 7.63], [-11.56, -4.25, 8.29], [-10.11, -1.72, 9.73], [-11.55, -5.1, 10.5], [-10.11, -3.39, 11.21], [-5.78, -5.93, 12.68], [-10.11, -2.55, 13.43], [-11.56, -4.28, 14.17], [-10.11, -1.72, 15.63], [-11.56, -5.1, 16.37], [-10.11, -3.38, 17.12], [-5.78, -5.93, 18.57], [-10.11, -2.55, 19.32], [-11.56, -4.28, 20.06], [-10.11, -1.72, 21.52], [-11.56, -5.1, 22.26], [-10.11, -3.38, 23.01], [-5.78, -5.94, 24.46], [-10.12, -2.55, 25.2], [-11.56, -4.27, 25.96], [-10.16, -1.7, 27.39], [-11.6, -5.03, 28.06], [-10.18, -3.34, 28.87], [-8.67, -0.81, 6.84], [-7.22, -2.52, 7.63], [-8.67, -4.25, 8.29], [-7.22, -1.72, 9.73], [-8.67, -5.1, 10.5], [-7.22, -3.39, 11.21], [-8.67, -0.83, 12.68], [-7.22, -2.55, 13.43], [-8.67, -4.28, 14.17], [-7.22, -1.72, 15.63], [-8.67, -5.1, 16.37], [-7.22, -3.38, 17.12], [-8.67, -0.83, 18.57], [-7.22, -2.55, 19.32], [-8.67, -4.28, 20.06], [-7.22, -1.72, 21.52], [-8.67, -5.1, 22.26], [-7.22, -3.38, 23.01], [-8.67, -0.84, 24.47], [-7.22, -2.55, 25.19], [-8.68, -4.26, 25.98], [-7.2, -1.71, 27.4], [-8.68, -5.03, 28.08], [-7.19, -3.34, 28.87], [-2.89, -0.81, 6.84], [-7.22, 2.59, 7.63], [-8.67, 0.86, 8.29], [-7.22, 3.39, 9.73], [-8.67, 0.0, 10.5], [-7.22, 1.72, 11.21], [-2.89, -0.83, 12.68], [-7.22, 2.55, 13.43], [-8.67, 0.83, 14.17], [-7.22, 3.38, 15.63], [-8.67, -0.0, 16.37], [-7.22, 1.72, 17.12], [-2.89, -0.83, 18.57], [-7.22, 2.55, 19.32], [-8.67, 0.83, 20.06], [-7.22, 3.38, 21.52], [-8.67, -0.0, 22.26], [-7.22, 1.72, 23.01], [-2.89, -0.84, 24.46], [-7.21, 2.54, 25.2], [-8.68, 0.81, 25.95], [-1.41, -1.59, 27.35], [-8.68, 0.04, 28.09], [-7.18, 1.68, 28.5], [-5.78, -0.81, 6.84], [-4.34, -2.52, 7.63], [-5.78, -4.25, 8.29], [-4.33, -1.72, 9.73], [-5.78, -5.1, 10.5], [-4.33, -3.39, 11.21], [-5.78, -0.83, 12.68], [-4.33, -2.55, 13.43], [-5.78, -4.28, 14.17], [-4.33, -1.72, 15.63], [-5.78, -5.1, 16.37], [-4.33, -3.38, 17.12], [-5.78, -0.83, 18.57], [-4.33, -2.55, 19.32], [-5.78, -4.28, 20.06], [-4.33, -1.72, 21.52], [-5.78, -5.1, 22.26], [-4.33, -3.38, 23.01], [-5.77, -0.86, 24.46], [-4.33, -2.57, 25.2], [-5.78, -4.27, 25.94], [-4.31, -1.74, 27.41], [-5.79, -5.04, 28.03], [-4.4, -3.32, 28.94], [-5.78, 4.3, 6.84], [-4.34, 2.59, 7.63], [-5.78, 0.86, 8.29], [-4.33, 3.39, 9.73], [-5.78, 0.0, 10.5], [-4.33, 1.72, 11.21], [-5.78, 4.28, 12.68], [-4.33, 2.55, 13.43], [-5.78, 0.83, 14.17], [-4.33, 3.38, 15.63], [-5.78, -0.0, 16.37], [-4.33, 1.72, 17.12], [-5.78, 4.28, 18.57], [-4.33, 2.55, 19.32], [-5.78, 0.83, 20.06], [-4.33, 3.38, 21.52], [-5.78, -0.0, 22.26], [-4.33, 1.72, 23.01], [-5.78, 4.27, 24.47], [-4.34, 2.56, 25.19], [-5.75, 0.82, 25.92], [-4.34, 3.42, 27.39], [-5.73, 0.03, 28.03], [-4.26, 1.75, 28.84], [-11.56, -5.91, 6.84], [-10.11, -7.62, 7.63], [-2.89, 0.86, 8.29], [-10.11, -6.82, 9.73], [-2.89, 0.0, 10.5], [-10.11, -8.49, 11.21], [-11.56, -5.93, 12.68], [-10.11, -7.66, 13.43], [-2.89, 0.83, 14.17], [-10.11, -6.83, 15.63], [-2.89, -0.0, 16.37], [-10.11, -8.48, 17.12], [-11.56, -5.93, 18.57], [-10.11, -7.66, 19.32], [-2.89, 0.83, 20.06], [-10.11, -6.83, 21.52], [-2.89, -0.0, 22.26], [-10.11, -8.48, 23.01], [-11.56, -5.93, 24.47], [-10.12, -7.64, 25.2], [-2.89, 0.84, 25.94], [-10.13, -6.77, 27.41], [-2.89, 0.03, 28.03], [-10.15, -8.43, 28.87], [-8.67, -5.91, 6.84], [-7.22, -7.62, 7.63], [-8.67, -9.35, 8.29], [-7.22, -6.82, 9.73], [-8.67, -10.21, 10.5], [-7.22, -8.49, 11.21], [-8.67, -5.93, 12.68], [-7.22, -7.66, 13.43], [-8.67, -9.38, 14.17], [-7.22, -6.83, 15.63], [0.0, 0.0, 16.37], [-7.22, -8.48, 17.12], [-8.67, -5.93, 18.57], [-7.22, -7.66, 19.32], [-8.67, -9.38, 20.06], [-7.22, -6.83, 21.52], [0.0, 0.0, 22.26], [-7.22, -8.48, 23.01], [-8.67, -5.93, 24.48], [-7.23, -7.64, 25.19], [-8.67, -9.35, 25.96], [-7.24, -6.75, 27.37], [-8.67, -10.11, 28.06], [-7.22, -8.33, 28.85], [-3.9, 2.66, 50.76], [-1.59, 0.61, 49.23], [-4.63, 0.32, 48.97], [-6.88, 2.31, 48.58], [-3.75, 2.53, 46.97], [-6.04, 4.54, 46.59], [-3.26, -0.9, 46.38], [-6.53, 2.02, 44.88], [-1.23, 0.3, 43.68], [-4.5, 3.2, 42.17], [-7.5, 2.86, 41.96], [-4.0, -0.22, 41.53], [-0.87, -0.01, 39.97], [-3.15, 2.0, 39.54], [-6.15, 1.67, 39.33], [-3.64, -0.53, 37.82], [-4.12, 2.85, 36.62], [-1.46, 0.65, 35.19], [-4.56, 0.26, 35.01], [-6.88, 2.3, 34.56], [-3.7, 2.43, 33.07], [-5.91, 4.53, 32.75], [-3.18, -0.85, 32.3], [-6.66, 2.17, 30.97], [-6.79, -0.74, 50.76], [-4.48, -2.8, 49.23], [-7.52, -3.08, 48.97], [-9.77, -1.09, 48.58], [-6.64, -0.87, 46.97], [-8.92, 1.14, 46.59], [-6.14, -4.3, 46.38], [-9.42, -1.38, 44.88], [-4.12, -3.11, 43.68], [-7.39, -0.2, 42.17], [-10.39, -0.54, 41.96], [-6.89, -3.63, 41.53], [-3.76, -3.41, 39.97], [-6.04, -1.4, 39.54], [-9.04, -1.73, 39.33], [-6.53, -3.93, 37.82], [-7.01, -0.56, 36.62], [-4.52, -2.88, 35.15], [-7.53, -3.14, 34.93], [-9.86, -1.32, 34.17], [-6.56, -0.9, 33.02], [-8.98, 1.16, 32.63], [-6.03, -4.63, 31.93], [-8.85, -0.98, 30.58], [-9.68, -4.15, 50.76], [-7.37, -6.2, 49.23], [-10.41, -6.48, 48.97], [-12.65, -4.5, 48.58], [-9.53, -4.28, 46.97], [-11.81, -2.26, 46.59], [-9.03, -7.71, 46.38], [-12.31, -4.79, 44.88], [-7.01, -6.51, 43.68], [-10.27, -3.61, 42.17], [-13.27, -3.94, 41.96], [-9.78, -7.03, 41.53], [-6.65, -6.82, 39.97], [-8.93, -4.8, 39.54], [-11.93, -5.13, 39.33], [-9.42, -7.34, 37.82], [-9.89, -3.96, 36.62], [-7.37, -6.11, 35.1], [-10.27, -6.5, 34.93], [-12.38, -4.37, 34.25], [-9.3, -4.41, 32.67], [-11.46, -2.61, 31.65], [-8.79, -7.85, 32.08], [-12.1, -5.54, 30.73]], "relaxed_positions_A": [[-5.78, -5.91, 6.84], [-10.11, -2.52, 7.63], [-11.56, -4.25, 8.29], [-10.11, -1.72, 9.73], [-11.55, -5.1, 10.5], [-10.11, -3.39, 11.21], [-5.78, -5.93, 12.68], [-10.11, -2.55, 13.43], [-11.56, -4.28, 14.17], [-10.11, -1.72, 15.63], [-11.56, -5.1, 16.37], [-10.11, -3.38, 17.12], [-5.78, -5.93, 18.57], [-10.11, -2.55, 19.32], [-11.56, -4.28, 20.06], [-10.11, -1.72, 21.52], [-11.56, -5.1, 22.26], [-10.11, -3.38, 23.01], [-5.77, -5.96, 24.46], [-10.11, -2.57, 25.22], [-11.55, -4.29, 25.97], [-10.12, -1.71, 27.42], [-11.57, -5.06, 28.07], [-10.17, -3.35, 28.92], [-8.67, -0.81, 6.84], [-7.22, -2.52, 7.63], [-8.67, -4.25, 8.29], [-7.22, -1.72, 9.73], [-8.67, -5.1, 10.5], [-7.22, -3.39, 11.21], [-8.67, -0.83, 12.68], [-7.22, -2.55, 13.43], [-8.67, -4.28, 14.17], [-7.22, -1.72, 15.63], [-8.67, -5.1, 16.37], [-7.22, -3.38, 17.12], [-8.67, -0.83, 18.57], [-7.22, -2.55, 19.32], [-8.67, -4.28, 20.06], [-7.22, -1.72, 21.52], [-8.67, -5.1, 22.26], [-7.22, -3.38, 23.01], [-8.67, -0.85, 24.47], [-7.22, -2.56, 25.21], [-8.66, -4.27, 25.97], [-7.2, -1.72, 27.44], [-8.65, -5.01, 28.06], [-7.15, -3.38, 28.94], [-2.89, -0.81, 6.84], [-7.22, 2.59, 7.63], [-8.67, 0.86, 8.29], [-7.22, 3.39, 9.73], [-8.67, 0.0, 10.5], [-7.22, 1.72, 11.21], [-2.89, -0.83, 12.68], [-7.22, 2.55, 13.43], [-8.67, 0.83, 14.17], [-7.22, 3.38, 15.63], [-8.67, 0.0, 16.37], [-7.22, 1.72, 17.12], [-2.89, -0.83, 18.57], [-7.22, 2.55, 19.32], [-8.67, 0.83, 20.06], [-7.22, 3.38, 21.52], [-8.67, 0.0, 22.26], [-7.22, 1.72, 23.01], [-2.89, -0.85, 24.45], [-7.22, 2.55, 25.18], [-8.66, 0.82, 25.96], [-1.44, -1.69, 27.37], [-8.67, 0.03, 28.06], [-7.28, 1.8, 28.85], [-5.78, -0.81, 6.84], [-4.34, -2.52, 7.63], [-5.78, -4.25, 8.29], [-4.33, -1.72, 9.73], [-5.78, -5.1, 10.5], [-4.33, -3.39, 11.21], [-5.78, -0.83, 12.68], [-4.33, -2.55, 13.43], [-5.78, -4.28, 14.17], [-4.33, -1.72, 15.63], [-5.78, -5.1, 16.37], [-4.33, -3.38, 17.12], [-5.78, -0.83, 18.57], [-4.33, -2.55, 19.32], [-5.78, -4.28, 20.06], [-4.33, -1.72, 21.52], [-5.78, -5.1, 22.26], [-4.33, -3.38, 23.01], [-5.78, -0.85, 24.47], [-4.33, -2.56, 25.2], [-5.77, -4.28, 25.95], [-4.33, -1.71, 27.41], [-5.77, -5.03, 28.02], [-4.33, -3.32, 28.94], [-5.78, 4.3, 6.84], [-4.34, 2.59, 7.63], [-5.78, 0.86, 8.29], [-4.33, 3.39, 9.73], [-5.78, 0.0, 10.5], [-4.33, 1.72, 11.21], [-5.78, 4.28, 12.68], [-4.33, 2.55, 13.43], [-5.78, 0.83, 14.17], [-4.33, 3.38, 15.63], [-5.78, 0.0, 16.37], [-4.33, 1.72, 17.12], [-5.78, 4.28, 18.57], [-4.33, 2.55, 19.32], [-5.78, 0.83, 20.06], [-4.33, 3.38, 21.52], [-5.78, 0.0, 22.26], [-4.33, 1.72, 23.01], [-5.78, 4.26, 24.46], [-4.33, 2.56, 25.19], [-5.78, 0.83, 25.95], [-4.33, 3.39, 27.4], [-5.77, 0.1, 28.03], [-4.29, 1.75, 28.87], [-11.56, -5.91, 6.84], [-10.11, -7.62, 7.63], [-2.89, 0.86, 8.29], [-10.11, -6.82, 9.73], [-2.89, 0.0, 10.5], [-10.11, -8.49, 11.21], [-11.56, -5.93, 12.68], [-10.11, -7.66, 13.43], [-2.89, 0.83, 14.17], [-10.11, -6.83, 15.63], [-2.89, 0.0, 16.37], [-10.11, -8.48, 17.12], [-11.56, -5.93, 18.57], [-10.11, -7.66, 19.32], [-2.89, 0.83, 20.06], [-10.11, -6.83, 21.52], [-2.89, 0.0, 22.26], [-10.11, -8.48, 23.01], [-11.56, -5.95, 24.46], [-10.11, -7.66, 25.21], [-2.89, 0.83, 25.93], [-10.1, -6.82, 27.45], [-2.87, 0.07, 28.0], [-10.1, -8.47, 28.95], [-8.67, -5.91, 6.84], [-7.22, -7.62, 7.63], [-8.67, -9.35, 8.29], [-7.22, -6.82, 9.73], [-8.67, -10.21, 10.5], [-7.22, -8.49, 11.21], [-8.67, -5.93, 12.68], [-7.22, -7.66, 13.43], [-8.67, -9.38, 14.17], [-7.22, -6.83, 15.63], [0.0, 0.0, 16.37], [-7.22, -8.48, 17.12], [-8.67, -5.93, 18.57], [-7.22, -7.66, 19.32], [-8.67, -9.38, 20.06], [-7.22, -6.83, 21.52], [0.0, 0.0, 22.26], [-7.22, -8.48, 23.01], [-8.67, -5.95, 24.47], [-7.22, -7.66, 25.2], [-8.66, -9.38, 25.96], [-7.22, -6.78, 27.38], [-8.66, -10.13, 28.04], [-7.17, -8.38, 28.9], [-3.32, 2.39, 51.06], [-1.01, 0.34, 49.53], [-4.05, 0.05, 49.26], [-6.3, 2.04, 48.88], [-3.17, 2.26, 47.27], [-5.46, 4.27, 46.89], [-2.68, -1.17, 46.68], [-5.96, 1.75, 45.18], [-0.65, 0.03, 43.98], [-3.92, 2.93, 42.47], [-6.92, 2.59, 42.26], [-3.43, -0.49, 41.83], [-0.29, -0.28, 40.27], [-2.58, 1.73, 39.83], [-5.57, 1.4, 39.62], [-3.07, -0.8, 38.11], [-3.54, 2.58, 36.92], [-0.92, 0.37, 35.52], [-4.0, 0.01, 35.25], [-6.32, 2.04, 35.05], [-3.01, 2.21, 33.36], [-5.35, 4.18, 33.08], [-2.59, -1.15, 32.52], [-5.82, 1.68, 31.65], [-6.21, -1.01, 51.06], [-3.9, -3.07, 49.53], [-6.94, -3.35, 49.26], [-9.19, -1.36, 48.88], [-6.06, -1.14, 47.27], [-8.35, 0.87, 46.89], [-5.57, -4.58, 46.68], [-8.85, -1.65, 45.18], [-3.54, -3.38, 43.98], [-6.81, -0.47, 42.47], [-9.81, -0.81, 42.26], [-6.32, -3.9, 41.83], [-3.18, -3.68, 40.27], [-5.47, -1.67, 39.83], [-8.46, -2.0, 39.62], [-5.96, -4.2, 38.11], [-6.43, -0.83, 36.92], [-3.94, -3.12, 35.46], [-6.96, -3.43, 35.13], [-9.29, -1.58, 34.45], [-6.03, -1.25, 33.27], [-8.32, 0.89, 32.97], [-5.51, -4.73, 32.34], [-8.6, -0.99, 30.66], [-9.1, -4.42, 51.06], [-6.79, -6.47, 49.53], [-9.83, -6.75, 49.26], [-12.08, -4.77, 48.88], [-8.95, -4.55, 47.27], [-11.24, -2.53, 46.89], [-8.46, -7.98, 46.68], [-11.73, -5.06, 45.18], [-6.43, -6.78, 43.98], [-9.7, -3.88, 42.47], [-12.7, -4.21, 42.26], [-9.21, -7.3, 41.83], [-6.07, -7.09, 40.27], [-8.35, -5.07, 39.83], [-11.35, -5.4, 39.62], [-8.85, -7.61, 38.11], [-9.32, -4.23, 36.92], [-6.81, -6.39, 35.36], [-9.72, -6.75, 35.22], [-11.85, -4.63, 34.57], [-8.86, -4.66, 32.86], [-11.05, -2.79, 31.9], [-8.29, -8.15, 32.38], [-11.82, -5.64, 30.84]], "largest_force_eV_per_A": 0.078}, "run_times": ["structure search with the learned potential PET-MAD and D3 (240 atoms): 281 s on 16 vCPUs (Intel Xeon).", "r²SCAN+rVV10 potentials and edges of a bulk crystal in our DFT code, 2 runs (6 to 8 atoms): 6 to 8 s each on 16 vCPUs (AMD EPYC).", "HSE06 band edges of a bulk crystal in our DFT code, 2 runs (6 to 8 atoms): 5 to 10 s each on 16 vCPUs (AMD EPYC).", "r²SCAN+rVV10 relaxation of a slab in our DFT code, 3 runs (72 to 240 atoms): 54 to 2,385 s each on 16 vCPUs (AMD EPYC).", "r²SCAN+rVV10 single point of a slab in our DFT code (240 atoms): 245 s on 60 vCPUs (Intel Xeon).", "r²SCAN+rVV10 single point of a slab in our DFT code, 2 runs (72 to 168 atoms): 48 to 167 s each on 16 vCPUs (AMD EPYC)."]}